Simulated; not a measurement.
{"material": "I4/mmm WSi₂(110) on Fd-3m Si(111)", "family": "metals on semiconductors and insulators", "design": {"substrate": "Si", "film": "WSi2", "fit": 1}, "method": "One abrupt interface between two stoichiometric slabs in vacuum, at 0 K, with the film strained to the substrate. Indices are on the axes of each space group's standard setting. Each crystal was relaxed beforehand in r²SCAN+rVV10 in VASP. The learned potential PET-MAD ranked its faces and endings, and with D3 chose the arrangement, and but for magnetic metals and some other magnets set the film's thinning and inner displacements and each slab's far face, which DFT holds as they are. r²SCAN+rVV10 in our DFT code (PAW, 480 eV, dipole correction) relaxed up to 6 Å on each side of the interface, and the same atoms of each slab alone, for up to three pairs of endings. The values are those of the pair with the highest work of separation less the cost of its two cuts, which is the potential's less what the bare slabs gain in DFT. Band edges are those of the unstrained bulk crystals in HSE06, plus any spin–orbit shift from r²SCAN in VASP, lined up by the atoms' potentials in each slab's middle, and followed to the interface along any field there.", "check_against_measurements": {"summary": "The barriers were compared with published measurements on 249 pairs, whatever face was measured and with a pair's two barriers related by its measured gap, and were 0.45 eV off for electrons and 0.53 for holes (root mean square), with the largest misses on wide gaps. Their differences between two substrates under one metal beat predicting none, though for electrons only narrowly without the gaps of over 5 eV, but those between two metals on one substrate didn't: they were 0.44 eV off against 0.38, though 70% of those measured at 0.2 eV or more had the right sign. The works were compared with those of 62 pairs, mostly from liquid drops on ceramics or glass and then raised by 28% (the median by which the solid metals' calculated surface energies exceed their liquids' measured surface tensions), and were 0.76 J/m² too high on average, most of all on nitrides, SiC and diamond, and their differences were worse than predicting none (1.04 against 0.54 J/m²). The dipole is unchecked. Where two metals' barriers were calculated to differ by 0.65 eV or more, the measured difference was typically a third of that, so a ranking of metals is the calculation's, and may not hold in real contacts. The 25 electron barriers that were calculated at 0.6 eV or less, with 1.5 eV or more for holes, were 0.5 eV too low on average. About a fifth of the library was added after this comparison: most of its magnets, ordered alloys and semimetals, every crystal of over 24 atoms, and those with Pr, Nd or a noble gas. Eleven electron barriers with those metals, seven of them Cr's, were then 0.77 eV off, or 0.43 without Cr on BN, which was 2.2 eV too low. Three more were stopped unfinished.", "properties": {"electron barrier": {"bar": "missed, with an error in a change of substrate of 0.63 eV, against a bar of 0.40 and 1.31 for predicting no change", "least_change_taken_as_resolved": "0.65 eV"}, "hole barrier": {"bar": "missed, with an error in a change of substrate of 0.80 eV, against a bar of 0.40 and 1.71 for predicting no change", "least_change_taken_as_resolved": "0.8 eV"}}, "failed": {"a barrier's change between two metals on one substrate": "an error of 0.44 eV, against a bar of 0.40 and 0.38 for predicting no change", "work of separation": "an error in a change of 1.04 J/m², against a bar of 0.45 and 0.54 for predicting no change"}}, "warnings": ["Nothing tests how far the two crystals would react in time, or whether this interface could be grown. Other faces, endings or oxygen contents can give very different values."], "caution": "Some of these results are doubtful; see the notes after them.", "substrate": {"formula": "Si", "space_group": "Fd-3m", "lattice_lengths_A": [5.431, 5.431, 5.431], "face": "(111)", "cells_in_the_ending": 1, "outer_planes_before_relaxing": "Si, Si at 0.8 Å", "hse06_gap_eV": 1.12, "r2scan_rvv10_gap_without_spin_orbit_coupling_eV": 0.72, "spin_orbit_coupling_included": false}, "film": {"formula": "WSi2", "space_group": "I4/mmm", "lattice_lengths_A": [3.204, 3.204, 7.795], "face": "(110)", "cells_in_the_ending": 1, "outer_planes_before_relaxing": "WSi₂, WSi₂ at 2.3 Å", "on_the_relaxed_bare_face": "each element's outermost atom lies at a depth of 0.0 Å for Si and 0.2 Å for W", "note": "The lattice lengths are the unstrained crystal's, and the bare levels the strained film's.", "bare_work_function_eV": 4.31}, "fit": "3 cells of WSi₂(110) on 4 of Si(111), with [3-3-1] along [10-1], in 51.1 Å² and 122 atoms; the film is strained by −1.5% and −2.1% in the plane and +0.5% along its normal", "values": {"electron_barrier_eV": 0.84, "hole_barrier_eV": 0.28, "shortest_distance_across_A": 2.45}, "standard_errors": {"electron_barrier_eV": 0.2, "hole_barrier_eV": 0.2}, "definitions": {"electron_barrier_eV": "The substrate's conduction edge less the Fermi level.", "hole_barrier_eV": "The Fermi level less the substrate's valence edge.", "shortest_distance_across_A": "The shortest distance between an atom of the substrate and one of the film.", "standard_errors": "Rough allowances for tied endings, a field in a slab, charge in r²SCAN's bands or a semimetal's gap on the k-mesh. They aren't statistical, and leave out the method's own error."}, "search": ["the learned potential PET-MAD, with D3's dispersion, relaxed 32 placings, and has a work of separation of 2.81 J/m² for this one", "Si ends, before relaxing and in one cell of its face, in Si, Si at 0.8 Å", "WSi₂ ends, before relaxing and in one cell of its face, in WSi₂, WSi₂ at 2.3 Å", "the far face of Si, away from the interface, is capped with hydrogen, which the count of atoms includes"], "bonding": "shortest distance across 2.45 Å (Si–Si, the film's atom first); contacts within 1.17 times their covalent radii and 0.7 Å of both atoms' shortest: Si–Si 3.9 per nm² at 2.45–2.46 Å, W–Si 7.8 per nm² at 2.57–2.90 Å", "structure": {"cell_A": [[7.681, 0.0, 0.0], [-3.84, 6.652, 0.0], [0.0, 0.0, 51.2]], "symbols": "Si Si Si Si Si Si Si Si Si Si Si Si Si Si Si Si H Si Si Si Si Si Si Si Si Si Si Si Si Si Si Si Si H Si Si Si Si Si Si Si Si Si Si Si Si Si Si Si Si H Si Si Si Si Si Si Si Si Si Si Si Si Si Si Si Si H W Si Si W Si Si W Si Si W Si Si W Si Si W Si Si W Si Si W Si Si W Si Si W Si Si W Si Si W Si Si W Si Si W Si Si W Si Si W Si Si W Si Si W Si Si", "substrate_atoms": 68, "positions_from_the_learned_potential_A": [[0.01, 0.0, 8.12], [1.93, 1.11, 8.88], [1.93, 1.11, 11.23], [0.01, 2.22, 12.01], [-0.0, 2.22, 14.35], [0.0, 0.0, 15.14], [0.0, 0.0, 17.49], [1.92, 1.11, 18.27], [1.92, 1.11, 20.62], [0.0, 2.22, 21.41], [0.0, 2.22, 23.76], [0.0, 0.0, 24.54], [3.81, 6.63, 26.9], [1.86, 1.07, 27.77], [1.81, 1.03, 30.2], [-0.12, 2.37, 30.85], [0.01, 0.01, 6.63], [-1.91, 3.33, 8.12], [0.01, 4.44, 8.88], [0.01, 4.44, 11.23], [-1.91, 5.55, 12.01], [-1.92, 5.54, 14.35], [-1.92, 3.33, 15.14], [-1.92, 3.33, 17.49], [-0.0, 4.43, 18.27], [-0.0, 4.43, 20.62], [-1.92, 5.54, 21.41], [-1.92, 5.54, 23.76], [-1.92, 3.33, 24.54], [-1.88, 3.35, 26.88], [0.05, 4.47, 27.68], [0.17, 4.56, 30.05], [-1.92, 5.32, 30.85], [-1.91, 3.33, 6.63], [3.85, 0.0, 8.12], [5.77, 1.11, 8.88], [5.77, 1.11, 11.23], [3.85, 2.22, 12.01], [3.84, 2.22, 14.35], [3.84, 0.0, 15.14], [3.84, 0.0, 17.49], [5.76, 1.11, 18.27], [5.76, 1.11, 20.62], [3.84, 2.22, 21.41], [3.84, 2.22, 23.76], [3.84, 0.0, 24.54], [3.8, 0.03, 26.9], [5.74, 1.14, 27.63], [5.72, 1.18, 29.96], [3.74, 2.14, 30.86], [3.85, 0.01, 6.63], [1.93, 3.33, 8.12], [3.85, 4.44, 8.88], [3.85, 4.44, 11.23], [1.93, 5.55, 12.01], [1.92, 5.54, 14.35], [1.92, 3.33, 15.14], [1.92, 3.33, 17.49], [3.84, 4.43, 18.27], [3.84, 4.43, 20.62], [1.92, 5.54, 21.41], [1.92, 5.54, 23.76], [1.92, 3.33, 24.54], [1.91, 3.28, 26.9], [3.84, 4.39, 27.62], [3.84, 4.33, 29.95], [2.14, 5.68, 30.84], [1.93, 3.33, 6.63], [4.78, 0.54, 44.39], [-0.36, 4.95, 44.56], [6.07, 2.78, 44.57], [-0.99, 3.86, 42.17], [5.41, 1.65, 42.25], [0.29, 6.08, 42.25], [4.77, 0.54, 39.96], [-0.35, 4.97, 39.96], [6.06, 2.76, 39.96], [-0.99, 3.86, 37.7], [5.41, 1.65, 37.71], [0.29, 6.08, 37.71], [4.77, 0.54, 35.49], [-0.35, 4.97, 35.41], [6.05, 2.77, 35.4], [2.82, 6.07, 33.28], [5.42, 1.62, 33.17], [0.3, 6.11, 33.17], [4.78, 4.97, 44.39], [3.48, 2.73, 44.56], [2.23, 0.56, 44.57], [2.85, 1.65, 42.17], [-2.27, 6.08, 42.25], [4.13, 3.86, 42.25], [4.77, 4.97, 39.96], [3.49, 2.75, 39.96], [2.22, 0.54, 39.96], [2.85, 1.65, 37.7], [-2.27, 6.08, 37.71], [4.13, 3.87, 37.7], [4.78, 4.98, 35.46], [3.5, 2.76, 35.43], [2.22, 0.53, 35.45], [-0.98, 3.86, 33.16], [-2.29, 6.11, 33.15], [4.13, 3.88, 33.17], [0.94, 2.75, 44.39], [7.32, 0.52, 44.56], [2.23, 4.99, 44.57], [2.85, 6.08, 42.17], [1.57, 3.87, 42.25], [0.29, 1.64, 42.25], [0.93, 2.75, 39.96], [7.33, 0.53, 39.96], [2.22, 4.97, 39.96], [2.85, 6.08, 37.7], [1.57, 3.86, 37.71], [0.29, 1.65, 37.71], [0.93, 2.75, 35.46], [7.33, 0.54, 35.46], [2.21, 4.96, 35.44], [2.89, 1.66, 33.26], [1.58, 3.85, 33.18], [0.3, 1.61, 33.16]], "relaxed_positions_A": [[0.01, 0.0, 8.12], [1.93, 1.11, 8.88], [1.93, 1.11, 11.23], [0.01, 2.22, 12.01], [0.0, 2.22, 14.35], [0.0, 0.0, 15.14], [0.0, 0.0, 17.49], [1.92, 1.11, 18.27], [1.92, 1.11, 20.62], [0.0, 2.22, 21.41], [0.0, 2.22, 23.76], [0.0, 0.0, 24.54], [3.8, 6.62, 26.89], [1.86, 1.06, 27.75], [1.77, 1.0, 30.18], [-0.16, 2.37, 30.84], [0.01, 0.01, 6.63], [-1.91, 3.33, 8.12], [0.01, 4.44, 8.88], [0.01, 4.44, 11.23], [-1.91, 5.55, 12.01], [-1.92, 5.54, 14.35], [-1.92, 3.33, 15.14], [-1.92, 3.33, 17.49], [0.0, 4.43, 18.27], [0.0, 4.43, 20.62], [-1.92, 5.54, 21.41], [-1.92, 5.54, 23.76], [-1.92, 3.33, 24.54], [-1.87, 3.36, 26.88], [0.06, 4.47, 27.69], [0.2, 4.57, 30.06], [-1.9, 5.29, 30.86], [-1.91, 3.33, 6.63], [3.85, 0.0, 8.12], [5.77, 1.11, 8.88], [5.77, 1.11, 11.23], [3.85, 2.22, 12.01], [3.84, 2.22, 14.35], [3.84, 0.0, 15.14], [3.84, 0.0, 17.49], [5.76, 1.11, 18.27], [5.76, 1.11, 20.62], [3.84, 2.22, 21.41], [3.84, 2.22, 23.76], [3.84, 0.0, 24.54], [3.81, 0.02, 26.9], [5.74, 1.14, 27.63], [5.69, 1.19, 29.95], [3.7, 2.13, 30.86], [3.85, 0.01, 6.63], [1.93, 3.33, 8.12], [3.85, 4.44, 8.88], [3.85, 4.44, 11.23], [1.93, 5.55, 12.01], [1.92, 5.54, 14.35], [1.92, 3.33, 15.14], [1.92, 3.33, 17.49], [3.84, 4.43, 18.27], [3.84, 4.43, 20.62], [1.92, 5.54, 21.41], [1.92, 5.54, 23.76], [1.92, 3.33, 24.54], [1.92, 3.28, 26.9], [3.85, 4.38, 27.63], [3.83, 4.33, 29.95], [2.17, 5.71, 30.87], [1.93, 3.33, 6.63], [4.79, 0.55, 44.47], [-0.35, 4.96, 44.64], [6.08, 2.79, 44.65], [-0.98, 3.88, 42.25], [5.42, 1.66, 42.33], [0.3, 6.09, 42.33], [4.78, 0.55, 40.04], [-0.34, 4.98, 40.04], [6.06, 2.77, 40.04], [-0.98, 3.88, 37.76], [5.42, 1.66, 37.76], [0.3, 6.09, 37.76], [4.78, 0.55, 35.52], [-0.34, 4.97, 35.43], [6.06, 2.79, 35.43], [2.82, 6.08, 33.32], [5.42, 1.63, 33.2], [0.31, 6.12, 33.21], [4.79, 4.99, 44.47], [3.49, 2.75, 44.64], [2.24, 0.57, 44.65], [2.86, 1.66, 42.25], [-2.26, 6.1, 42.33], [4.14, 3.88, 42.33], [4.78, 4.98, 40.04], [3.5, 2.76, 40.04], [2.22, 0.55, 40.04], [2.86, 1.66, 37.77], [-2.26, 6.09, 37.76], [4.14, 3.88, 37.76], [4.79, 5.0, 35.49], [3.5, 2.77, 35.46], [2.22, 0.55, 35.48], [-0.98, 3.87, 33.17], [-2.31, 6.12, 33.13], [4.13, 3.9, 33.17], [0.95, 2.77, 44.47], [7.33, 0.53, 44.64], [2.24, 5.01, 44.65], [2.86, 6.1, 42.25], [1.58, 3.88, 42.33], [0.3, 1.66, 42.33], [0.94, 2.77, 40.04], [7.34, 0.55, 40.04], [2.22, 4.99, 40.04], [2.86, 6.09, 37.77], [1.58, 3.87, 37.76], [0.3, 1.66, 37.76], [0.94, 2.76, 35.49], [7.34, 0.56, 35.49], [2.22, 4.98, 35.47], [2.9, 1.68, 33.28], [1.6, 3.86, 33.17], [0.31, 1.63, 33.13]], "largest_force_eV_per_A": 0.063}, "notes_on_the_results": {"warnings": ["Alone, the slab of Si has states deep in its gap, as a face that isn't fully reconstructed does. Its bare levels, the dipole and the work may therefore be far from a real surface's, and so may the line-up where the crystals hardly bond.", "The Fermi level has reached r²SCAN's own valence band, whose carriers hold it back, so the barriers are less sure. The edges are read just behind the relaxed atoms."]}, "run_times": ["structure search with the learned potential PET-MAD and D3 (122 atoms): 162 s on 16 vCPUs (Intel Xeon).", "r²SCAN+rVV10 potentials and edges of a bulk crystal in our DFT code (2 atoms): 5 s on 16 vCPUs (Intel Xeon).", "HSE06 band edges of a bulk crystal in our DFT code (2 atoms): 6 s on 16 vCPUs (Intel Xeon).", "r²SCAN+rVV10 relaxation of a slab in our DFT code, 3 runs (54 to 122 atoms): 57 to 261 s each on 16 vCPUs (AMD EPYC).", "r²SCAN+rVV10 single point of a slab in our DFT code, 3 runs (54 to 122 atoms): 50 to 307 s each on 16 vCPUs (AMD EPYC)."]}